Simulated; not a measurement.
{"material": "Fm-3m Au(110) on I4₁22 CdAs₂(110)", "family": "metals on semiconductors and insulators", "design": {"substrate": "CdAs2", "film": "Au", "fit": 1}, "method": "One abrupt interface between two stoichiometric slabs in vacuum, at 0 K, with the film strained to the substrate. Indices are on the axes of each space group's standard setting. Each crystal was relaxed beforehand in r²SCAN+rVV10 in VASP. The learned potential PET-MAD ranked its faces and endings, and with D3 chose the arrangement, and but for magnetic metals and some other magnets set the film's thinning and inner displacements and each slab's far face, which DFT holds as they are. r²SCAN+rVV10 in our DFT code (PAW, 480 eV, dipole correction) relaxed up to 6 Å on each side of the interface, and the same atoms of each slab alone, for up to three pairs of endings. The values are those of the pair with the highest work of separation less the cost of its two cuts, which is the potential's less what the bare slabs gain in DFT. Band edges are those of the unstrained bulk crystals in HSE06, plus any spin–orbit shift from r²SCAN in VASP, lined up by the atoms' potentials in each slab's middle, and followed to the interface along any field there.", "check_against_measurements": {"summary": "The barriers were compared with published measurements on 249 pairs, whatever face was measured and with a pair's two barriers related by its measured gap, and were 0.45 eV off for electrons and 0.53 for holes (root mean square), with the largest misses on wide gaps. Their differences between two substrates under one metal beat predicting none, though for electrons only narrowly without the gaps of over 5 eV, but those between two metals on one substrate didn't: they were 0.44 eV off against 0.38, though 70% of those measured at 0.2 eV or more had the right sign. The works were compared with those of 62 pairs, mostly from liquid drops on ceramics or glass and then raised by 28% (the median by which the solid metals' calculated surface energies exceed their liquids' measured surface tensions), and were 0.76 J/m² too high on average, most of all on nitrides, SiC and diamond, and their differences were worse than predicting none (1.04 against 0.54 J/m²). The dipole is unchecked. Where two metals' barriers were calculated to differ by 0.65 eV or more, the measured difference was typically a third of that, so a ranking of metals is the calculation's, and may not hold in real contacts. The 25 electron barriers that were calculated at 0.6 eV or less, with 1.5 eV or more for holes, were 0.5 eV too low on average. About a fifth of the library was added after this comparison: most of its magnets, ordered alloys and semimetals, every crystal of over 24 atoms, and those with Pr, Nd or a noble gas. Eleven electron barriers with those metals, seven of them Cr's, were then 0.77 eV off, or 0.43 without Cr on BN, which was 2.2 eV too low. Three more were stopped unfinished.", "properties": {"electron barrier": {"bar": "missed, with an error in a change of substrate of 0.63 eV, against a bar of 0.40 and 1.31 for predicting no change", "least_change_taken_as_resolved": "0.65 eV"}, "hole barrier": {"bar": "missed, with an error in a change of substrate of 0.80 eV, against a bar of 0.40 and 1.71 for predicting no change", "least_change_taken_as_resolved": "0.8 eV"}}, "failed": {"a barrier's change between two metals on one substrate": "an error of 0.44 eV, against a bar of 0.40 and 0.38 for predicting no change", "work of separation": "an error in a change of 1.04 J/m², against a bar of 0.45 and 0.54 for predicting no change"}}, "known_limit": "Against measurements of liquid metals on crystals with a gap, this method's works of separation did worse than predicting no change. They are those of ideal, clean faces, and can be many times the measured ones, above all on diamond, SiC and nitrides. Our DFT code often warns that a k-mesh, which is shifted off Γ, lacks the crystal's symmetry. For 107 bulk crystals with that warning, the HSE06 gaps were within 0.1 eV of VASP's. Its effect on the slabs is untested.", "warnings": ["Nothing tests how far the two crystals would react in time, or whether this interface could be grown. Other faces, endings or oxygen contents can give very different values."], "caution": "Some of these results are doubtful; see the notes after them.", "substrate": {"formula": "CdAs2", "space_group": "I4_122", "lattice_lengths_A": [7.997, 7.997, 4.701], "face": "(110)", "cells_in_the_ending": 2, "outer_planes_before_relaxing": "Cd, As₄ at 1.8 Å, Cd₂ at 2.8 Å", "on_the_relaxed_bare_face": "each element's outermost atom lies at a depth of 0.0 Å for Cd and 1.0 Å for As", "hse06_gap_eV": 0.91, "r2scan_rvv10_gap_without_spin_orbit_coupling_eV": 0.6, "spin_orbit_coupling_included": true, "bare_ionisation_energy_eV": 4.53, "bare_electron_affinity_eV": 3.62}, "film": {"formula": "Au", "space_group": "Fm-3m", "lattice_lengths_A": [4.112, 4.112, 4.112], "face": "(110)", "cells_in_the_ending": 1, "outer_planes_before_relaxing": "Au, Au at 1.5 Å, Au at 2.9 Å", "note": "The lattice lengths are the unstrained crystal's, and the bare levels the strained film's.", "bare_work_function_eV": 5.06}, "fit": "9 cells of Au(110) on 4 of CdAs₂(110), with [3-3-2] along [001], in 106.3 Å² and 168 atoms; the film is strained by +2.2% and −3.3% in the plane and +1.1% along its normal", "values": {"electron_barrier_eV": 0.29, "hole_barrier_eV": 0.62, "work_of_separation_J_per_m2": 1.54, "shortest_distance_across_A": 2.45, "interface_dipole_eV": 1.15}, "standard_errors": {}, "definitions": {"electron_barrier_eV": "The substrate's conduction edge less the Fermi level.", "hole_barrier_eV": "The Fermi level less the substrate's valence edge.", "work_of_separation_J_per_m2": "The energy to part the interface into two relaxed slabs, with the film still strained.", "shortest_distance_across_A": "The shortest distance between an atom of the substrate and one of the film.", "interface_dipole_eV": "How far joining raises the film's levels against the substrate's, from where a common vacuum level puts them."}, "search": ["the learned potential PET-MAD, with D3's dispersion, relaxed 32 placings, and has a work of separation of 1.57 J/m² for this one", "CdAs₂(110) is made neutral by a partly filled outer plane, and ends, before relaxing and in 2 cells of its face, in Cd, As₄ at 1.8 Å, Cd₂ at 2.8 Å"], "other_endings": [], "bonding": "shortest distance across 2.45 Å (Au–As, the film's atom first); contacts within 1.17 times their covalent radii and 0.7 Å of both atoms' shortest: Au–As 6.6 per nm² at 2.45–2.79 Å, Au–Cd 10.3 per nm² at 2.70–3.02 Å", "structure": {"cell_A": [[-9.402, 0.0, 0.0], [-4.701, -11.309, 0.0], [0.0, 0.0, 48.0]], "symbols": "Cd As As As As Cd Cd As As As As Cd Cd As As As As Cd Cd As As As As Cd Cd As As As As Cd Cd As As As As Cd Cd As As As As Cd Cd As As As As Cd Cd As As As As Cd Cd As As As As Cd Cd As As As As Cd Cd As As As As Cd Cd As As As As Cd Cd As As As As Cd Cd As As As As Cd Cd As As As As Cd Au Au Au Au Au Au Au Au Au Au Au Au Au Au Au Au Au Au Au Au Au Au Au Au Au Au Au Au Au Au Au Au Au Au Au Au Au Au Au Au Au Au Au Au Au Au Au Au Au Au Au Au Au Au Au Au Au Au Au Au Au Au Au Au Au Au Au Au Au Au Au Au", "substrate_atoms": 96, "positions_from_the_learned_potential_A": [[-4.68, -0.05, 7.45], [-7.54, -10.19, 8.92], [-8.77, -6.67, 8.79], [-5.34, -4.64, 8.79], [-6.57, -1.12, 8.93], [-5.77, -8.31, 9.96], [-8.33, -3.0, 9.97], [-7.67, -6.71, 10.96], [-8.82, -10.23, 10.99], [-5.27, -1.07, 11.0], [-6.44, -4.61, 10.96], [-7.05, 0.0, 12.74], [-4.7, -5.65, 12.74], [-5.29, -10.24, 14.49], [-6.46, -6.73, 14.49], [-7.64, -4.58, 14.49], [-8.81, -1.07, 14.49], [-8.23, -8.48, 15.57], [-5.88, -2.83, 15.57], [-5.29, -6.73, 16.64], [-6.46, -10.24, 16.64], [-7.64, -1.07, 16.64], [-8.81, -4.58, 16.64], [-4.7, 0.0, 18.39], [-7.05, -5.65, 18.39], [-7.64, -10.24, 20.15], [-8.81, -6.73, 20.15], [-5.29, -4.58, 20.15], [-6.46, -1.07, 20.15], [-5.88, -8.48, 21.22], [-8.23, -2.83, 21.22], [-7.64, -6.73, 22.29], [-8.81, -10.24, 22.29], [-5.29, -1.07, 22.29], [-6.46, -4.58, 22.29], [-11.7, -11.22, 24.1], [-4.84, -5.83, 24.03], [-5.36, -10.32, 25.93], [-6.56, -6.76, 25.87], [-7.58, -4.55, 25.89], [-8.71, -1.02, 25.91], [-8.15, -8.56, 27.38], [-5.92, -2.78, 27.38], [-4.98, -6.71, 27.79], [-6.46, -10.46, 28.13], [-7.66, -0.94, 28.15], [-9.18, -4.58, 27.8], [-7.06, -5.66, 29.23], [-9.38, -0.05, 7.45], [-12.24, -10.19, 8.92], [-4.07, -6.67, 8.79], [-10.04, -4.64, 8.79], [-1.86, -1.12, 8.93], [-10.47, -8.31, 9.96], [-3.63, -3.0, 9.97], [-2.97, -6.71, 10.96], [-13.53, -10.23, 10.99], [-0.57, -1.07, 11.0], [-11.14, -4.61, 10.96], [-2.35, 0.0, 12.74], [-9.4, -5.65, 12.74], [-9.99, -10.24, 14.49], [-11.16, -6.73, 14.49], [-2.94, -4.58, 14.49], [-4.11, -1.07, 14.49], [-3.53, -8.48, 15.57], [-1.18, -2.83, 15.57], [-9.99, -6.73, 16.64], [-11.16, -10.24, 16.64], [-2.94, -1.07, 16.64], [-4.11, -4.58, 16.64], [-0.0, 0.0, 18.39], [-2.35, -5.65, 18.39], [-12.34, -10.24, 20.15], [-4.11, -6.73, 20.15], [-9.99, -4.58, 20.15], [-1.76, -1.07, 20.15], [-10.58, -8.48, 21.22], [-3.53, -2.83, 21.22], [-2.94, -6.73, 22.29], [-13.51, -10.24, 22.29], [-0.59, -1.07, 22.29], [-11.16, -4.58, 22.29], [-2.39, -0.06, 24.11], [-9.28, -5.5, 24.03], [-9.83, -10.21, 25.81], [-11.2, -6.76, 25.44], [-2.92, -4.58, 25.44], [-4.25, -1.14, 25.81], [-12.87, -8.57, 26.62], [-1.23, -2.75, 26.48], [-10.1, -6.79, 27.59], [-11.15, -10.16, 27.87], [-2.93, -1.25, 27.88], [-3.97, -4.54, 27.61], [-2.51, -4.61, 29.81], [-12.26, -8.13, 40.55], [-10.17, -9.39, 39.25], [-12.26, -8.13, 37.67], [-10.17, -9.39, 36.23], [-12.24, -8.13, 34.75], [-10.15, -9.4, 33.21], [-12.27, -8.25, 31.86], [-10.09, -9.66, 30.16], [-5.47, -9.39, 40.55], [-12.78, -10.65, 39.25], [-5.47, -9.38, 37.67], [-12.78, -10.64, 36.23], [-5.47, -9.38, 34.76], [-12.77, -10.68, 33.3], [-5.48, -9.39, 31.79], [-12.8, -10.7, 30.38], [-1.81, -3.11, 40.55], [-9.13, -4.36, 39.25], [-1.81, -3.1, 37.67], [-9.13, -4.36, 36.23], [-1.83, -3.11, 34.75], [-9.16, -4.37, 33.26], [-1.79, -2.95, 31.8], [-9.13, -4.19, 30.37], [-8.08, -10.65, 40.55], [-1.29, -0.59, 39.25], [-8.08, -10.64, 37.67], [-1.29, -0.59, 36.23], [-8.09, -10.64, 34.75], [-1.29, -0.56, 33.29], [-8.07, -10.65, 31.77], [-1.22, -0.52, 30.33], [-4.43, -4.36, 40.55], [-2.34, -5.62, 39.25], [-4.42, -4.36, 37.67], [-2.34, -5.62, 36.23], [-4.41, -4.36, 34.74], [-2.34, -5.61, 33.16], [-4.43, -4.34, 31.78], [-11.57, -7.29, 29.48], [-5.99, -0.59, 40.55], [-3.9, -1.85, 39.25], [-5.99, -0.59, 37.67], [-3.9, -1.85, 36.23], [-5.98, -0.59, 34.76], [-3.9, -1.84, 33.24], [-5.96, -0.64, 31.77], [-3.89, -1.76, 30.19], [-7.04, -5.62, 40.55], [-4.95, -6.88, 39.25], [-7.04, -5.61, 37.67], [-4.95, -6.87, 36.23], [-7.05, -5.62, 34.78], [-4.93, -6.87, 33.29], [-7.05, -5.63, 31.94], [-4.88, -6.98, 30.42], [-8.6, -1.85, 40.55], [-6.52, -3.11, 39.25], [-8.6, -1.84, 37.67], [-6.52, -3.1, 36.23], [-8.61, -1.86, 34.77], [-6.53, -3.1, 33.29], [-8.57, -1.84, 31.79], [-6.42, -3.06, 30.29], [-9.65, -6.88, 40.55], [-7.56, -8.13, 39.25], [-9.65, -6.87, 37.67], [-7.56, -8.13, 36.23], [-9.67, -6.87, 34.71], [-7.57, -8.14, 33.27], [-9.71, -6.87, 31.68], [-7.66, -8.21, 30.32]], "relaxed_positions_A": [[-4.68, -0.05, 7.45], [-7.54, -10.19, 8.92], [-8.77, -6.67, 8.79], [-5.34, -4.64, 8.79], [-6.57, -1.12, 8.93], [-5.77, -8.31, 9.96], [-8.33, -3.0, 9.97], [-7.67, -6.71, 10.96], [-8.82, -10.23, 10.99], [-5.27, -1.07, 11.0], [-6.44, -4.61, 10.96], [-7.05, 0.0, 12.74], [-4.7, -5.65, 12.74], [-5.29, -10.24, 14.49], [-6.46, -6.73, 14.49], [-7.64, -4.58, 14.49], [-8.81, -1.07, 14.49], [-8.23, -8.48, 15.57], [-5.88, -2.83, 15.57], [-5.29, -6.73, 16.64], [-6.46, -10.24, 16.64], [-7.64, -1.07, 16.64], [-8.81, -4.58, 16.64], [-4.7, 0.0, 18.39], [-7.05, -5.65, 18.39], [-7.64, -10.24, 20.15], [-8.81, -6.73, 20.15], [-5.29, -4.58, 20.15], [-6.46, -1.07, 20.15], [-5.88, -8.48, 21.22], [-8.23, -2.83, 21.22], [-7.64, -6.73, 22.29], [-8.81, -10.24, 22.29], [-5.29, -1.07, 22.29], [-6.46, -4.58, 22.29], [-11.71, -11.25, 24.08], [-4.82, -5.8, 24.01], [-5.35, -10.31, 25.95], [-6.59, -6.79, 25.79], [-7.57, -4.55, 25.82], [-8.71, -1.05, 25.92], [-8.18, -8.61, 27.42], [-5.91, -2.76, 27.36], [-5.07, -6.75, 27.77], [-6.44, -10.46, 28.17], [-7.68, -0.96, 28.19], [-9.1, -4.56, 27.81], [-7.04, -5.65, 29.24], [-9.38, -0.05, 7.45], [-12.24, -10.19, 8.92], [-4.07, -6.67, 8.79], [-10.04, -4.64, 8.79], [-1.86, -1.12, 8.93], [-10.47, -8.31, 9.96], [-3.63, -3.0, 9.97], [-2.97, -6.71, 10.96], [-13.53, -10.23, 10.99], [-0.57, -1.07, 11.0], [-11.14, -4.61, 10.96], [-2.35, 0.0, 12.74], [-9.4, -5.65, 12.74], [-9.99, -10.24, 14.49], [-11.16, -6.73, 14.49], [-2.94, -4.58, 14.49], [-4.11, -1.07, 14.49], [-3.53, -8.48, 15.57], [-1.18, -2.83, 15.57], [-9.99, -6.73, 16.64], [-11.16, -10.24, 16.64], [-2.94, -1.07, 16.64], [-4.11, -4.58, 16.64], [0.0, 0.0, 18.39], [-2.35, -5.65, 18.39], [-12.34, -10.24, 20.15], [-4.11, -6.73, 20.15], [-9.99, -4.58, 20.15], [-1.76, -1.07, 20.15], [-10.58, -8.48, 21.22], [-3.53, -2.83, 21.22], [-2.94, -6.73, 22.29], [-13.51, -10.24, 22.29], [-0.59, -1.07, 22.29], [-11.16, -4.58, 22.29], [-2.38, -0.05, 24.09], [-9.31, -5.54, 24.01], [-9.85, -10.21, 25.79], [-11.2, -6.79, 25.49], [-2.91, -4.6, 25.5], [-4.24, -1.15, 25.79], [-12.85, -8.6, 26.71], [-1.25, -2.75, 26.55], [-10.07, -6.77, 27.63], [-11.12, -10.21, 27.92], [-2.96, -1.23, 27.91], [-4.02, -4.58, 27.65], [-2.48, -4.63, 29.8], [-12.26, -8.13, 40.52], [-10.17, -9.38, 39.23], [-12.26, -8.12, 37.65], [-10.17, -9.38, 36.21], [-12.24, -8.11, 34.75], [-10.14, -9.38, 33.21], [-12.25, -8.22, 31.89], [-10.05, -9.68, 30.17], [-5.47, -9.38, 40.52], [-12.78, -10.64, 39.23], [-5.47, -9.38, 37.65], [-12.78, -10.64, 36.21], [-5.46, -9.38, 34.75], [-12.76, -10.67, 33.32], [-5.48, -9.36, 31.81], [-12.79, -10.64, 30.42], [-1.81, -3.1, 40.52], [-9.13, -4.36, 39.23], [-1.81, -3.1, 37.65], [-9.13, -4.35, 36.21], [-1.83, -3.11, 34.74], [-9.16, -4.36, 33.28], [-1.79, -2.95, 31.8], [-9.13, -4.22, 30.43], [-8.08, -10.64, 40.52], [-1.29, -0.59, 39.23], [-8.08, -10.63, 37.65], [-1.29, -0.58, 36.21], [-8.09, -10.63, 34.75], [-1.28, -0.55, 33.31], [-8.06, -10.66, 31.82], [-1.2, -0.51, 30.39], [-4.43, -4.36, 40.52], [-2.34, -5.61, 39.23], [-4.42, -4.35, 37.65], [-2.34, -5.61, 36.21], [-4.42, -4.36, 34.72], [-2.34, -5.6, 33.17], [-4.43, -4.32, 31.77], [-11.59, -7.32, 29.47], [-5.99, -0.59, 40.52], [-3.9, -1.84, 39.23], [-5.99, -0.58, 37.65], [-3.9, -1.84, 36.21], [-5.98, -0.59, 34.75], [-3.9, -1.84, 33.24], [-5.97, -0.63, 31.81], [-3.89, -1.74, 30.22], [-7.04, -5.61, 40.52], [-4.95, -6.87, 39.23], [-7.04, -5.61, 37.65], [-4.95, -6.87, 36.21], [-7.05, -5.61, 34.77], [-4.93, -6.86, 33.31], [-7.04, -5.63, 31.95], [-4.85, -6.93, 30.45], [-8.6, -1.84, 40.52], [-6.52, -3.1, 39.23], [-8.6, -1.84, 37.65], [-6.52, -3.1, 36.21], [-8.62, -1.85, 34.76], [-6.53, -3.09, 33.29], [-8.56, -1.82, 31.81], [-6.42, -3.03, 30.3], [-9.65, -6.87, 40.52], [-7.56, -8.13, 39.23], [-9.65, -6.86, 37.65], [-7.56, -8.12, 36.21], [-9.66, -6.86, 34.69], [-7.57, -8.13, 33.28], [-9.72, -6.84, 31.68], [-7.67, -8.2, 30.36]], "largest_force_eV_per_A": 0.016}, "notes_on_the_results": {"warnings": ["The slab of CdAs₂ carries a field, by which its levels are put 0.13 eV lower at the interface than in its middle. The values are less sure for that.", "Alone, the slab of CdAs₂ has states deep in its gap, as a face that isn't fully reconstructed does. Its bare levels, the dipole and the work may therefore be far from a real surface's, and so may the line-up where the crystals hardly bond.", "The joined cell has rearranged, moving an atom of Au in Au by 1.9 Å, and another search could end elsewhere."]}, "run_times": ["structure search with the learned potential PET-MAD and D3 (168 atoms): 362 s on 16 vCPUs (AMD EPYC).", "r²SCAN+rVV10 potentials and edges of a bulk crystal in our DFT code (6 atoms): 7 s on 16 vCPUs (AMD EPYC).", "HSE06 band edges of a bulk crystal in our DFT code (6 atoms): 24 s on 16 vCPUs (AMD EPYC).", "r²SCAN+rVV10 relaxation of a slab in our DFT code, 3 runs (72 to 168 atoms): 79 to 2,345 s each on 16 vCPUs (AMD EPYC, Intel Xeon).", "r²SCAN+rVV10 single point of a slab in our DFT code (168 atoms): 410 s on 60 vCPUs (AMD EPYC).", "r²SCAN+rVV10 single point of a slab in our DFT code, 2 runs (72 to 96 atoms): 121 to 173 s each on 16 vCPUs (AMD EPYC, Intel Xeon)."]}